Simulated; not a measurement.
{"formula": "La7Y5Nb4O28", "space_group": "Pm", "property": "effective masses", "method": {"name": "r²SCAN without spin–orbit coupling or phonons, as the bare bands' conductivity masses, averaged over each edge's carriers at 300 K", "program": "The DFT code and BoltzTraP2 26.3.1", "known_error": "In our tests against HSE06 with spin–orbit coupling, r²SCAN's mean masses were 8% off for the electrons of 12 semiconductors and 13% off for the holes of nine, which were mostly too light."}, "notes": ["A carrier's mass is the harmonic mean over directions.", "The distance to the next band is the least at one k-point, among the states within 0.1 eV of the edge.", "The calculated cell is nearly 2 copies of a smaller one. That folds the bands, so the next band can be the same one, brought from another wavevector.", "The remaining notes are on the crystal's structure and ground state.", "In a wide-gap oxide of Ti, V, Nb, Ta, Mo or W, the gap in r²SCAN is typically 0 to 15% below the measured edge of absorption, by our tests."], "values": {"electron_mass_mₑ": 1.8, "electron_masses_by_direction_mₑ": {"along b": 0.99, "at 4° from the normal to the bc plane": 1.9, "at 4° from c": 8.1}, "electron_density_of_states_mass_mₑ": 2.4, "effective_density_of_conduction_states_at_300_K_per_cm3": 9.3e+19, "distance_to_the_next_conduction_band_eV": 0.02, "hole_mass_mₑ": 2.2, "hole_masses_by_direction_mₑ": {"at 3° from [10−1]": 1.1, "along b": 4.4, "at 23° from the normal to the bc plane": 4.7}, "hole_density_of_states_mass_mₑ": 2.8, "effective_density_of_valence_states_at_300_K_per_cm3": 1.2e+20, "distance_to_the_next_valence_band_eV": 0.1}, "structure": {"cell": {"a": 6.581, "b": 7.7, "c": 12.609, "beta": 100.09}, "sites": [["La", "1a", 0, 0, 0], ["La", "1a", 0.2392, 0, 0.7635], ["La", "1a", 0.5055, 0, 0.4957], ["La", "2c", 0.2208, 0.2531, 0.2497], ["La", "2c", 0.7236, 0.2558, 0.749], ["Y", "1a", 0.7367, 0, 0.2625], ["Y", "1b", 0.2059, 0.5, 0.7298], ["Y", "1b", 0.4348, 0.5, 0.4953], ["Y", "1b", 0.7061, 0.5, 0.2293], ["Y", "1b", 0.9402, 0.5, 0.9978], ["Nb", "2c", 0.4743, 0.2544, 0.9992], ["Nb", "2c", 0.9686, 0.2554, 0.4946], ["O", "1a", 0.0167, 0, 0.1879], ["O", "1a", 0.3995, 0, 0.9713], ["O", "1a", 0.4332, 0, 0.3113], ["O", "1a", 0.5305, 0, 0.6823], ["O", "1a", 0.8955, 0, 0.4694], ["O", "1a", 0.9208, 0, 0.8152], ["O", "1b", 0.0044, 0.5, 0.1752], ["O", "1b", 0.068, 0.5, 0.525], ["O", "1b", 0.4301, 0.5, 0.314], ["O", "1b", 0.5023, 0.5, 0.6726], ["O", "1b", 0.5697, 0.5, 0.0363], ["O", "1b", 0.9325, 0.5, 0.8165], ["O", "2c", 0.0594, 0.2312, 0.6541], ["O", "2c", 0.1974, 0.2891, 0.0324], ["O", "2c", 0.2542, 0.232, 0.4573], ["O", "2c", 0.3806, 0.2903, 0.8423], ["O", "2c", 0.5747, 0.2164, 0.1545], ["O", "2c", 0.6925, 0.2919, 0.5261], ["O", "2c", 0.7579, 0.2367, 0.9589], ["O", "2c", 0.8749, 0.2811, 0.3379]], "relaxed_in": "r²SCAN", "starting_structure": "a guess, made by putting other elements into another crystal's structure, and relaxing or resizing it with learned potentials"}, "ground_state": {"method": "r²SCAN", "program": "dft", "energy_above_hull_meV_per_atom": 0, "magnetic_order": "none"}, "notes_on_the_results": {"notes": ["The remaining notes are on the crystal's structure and ground state.", "The crystal's relaxation began in space group P1 with 44 atoms in the primitive cell, and ended within 0.03 Å of the higher symmetry of space group Pm."]}, "run_times": {"this_property": ["r²SCAN single point with band energies, 5 runs (44 atoms, 18 k-points): from 45 s (bands at 46 k-points) to 5.8 min (bands at 320 k-points) on 16 vCPUs (AMD EPYC), summing to 19 min.", "BoltzTraP2, band interpolation and Boltzmann transport (44 atoms, 14 bands, 571 irreducible k-points): 7 s on 4 vCPUs (AMD EPYC).", "Together these used 5.2 vCPU-hours."]}}